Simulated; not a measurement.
{"formula": "Y6IrCl10", "space_group": "P-1", "property": "Bader charges", "method": {"name": "r²SCAN+rVV10, with Bader's analysis of the density", "program": "our DFT code", "known_error": "In our tests on over 100 crystals, our DFT code's and VASP's mean charges of an element differed by 0.01 e in the median, and by about 0.3 e at most, in perchlorates, where our DFT code's match a calculation with all the electrons."}, "notes": ["Sites are numbered by element in the order of the structure's list, and are given only where an element's atoms differ by 0.05 e or more.", "A Bader charge is not an oxidation state: in a salt it's usually smaller, and in an alloy it also counts how the atoms share the space.", "Our own script averages the atoms' charges, and gives any maximum of the density on a bond between two like atoms of a non-metal or metalloid to those atoms.", "Electrons between the atoms, as in an electride, count as an atom's unless the density has a maximum there.", "The values leave out spin–orbit coupling.", "The remaining notes are on the crystal's structure and ground state.", "Without a U, r²SCAN+rVV10 can turn an insulating oxide or halide with moments into a metal.", "r²SCAN+rVV10 can give a metal moments that are too large, or that the real one lacks, and can choose the wrong order."], "structure": {"cell": {"a": 7.027, "b": 8.723, "c": 8.774, "alpha": 110.49, "beta": 97.06, "gamma": 107.26}, "sites": [["Y", "2i", 0.021, 0.6863, 0.8959], ["Y", "2i", 0.1384, 0.0526, 0.7455], ["Y", "2i", 0.3852, 0.1545, 0.1994], ["Ir", "1a", 0, 0, 0], ["Cl", "2i", 0.0959, 0.374, 0.8326], ["Cl", "2i", 0.1936, 0.733, 0.638], ["Cl", "2i", 0.2562, 0.0839, 0.4605], ["Cl", "2i", 0.3716, 0.4743, 0.2874], ["Cl", "2i", 0.4445, 0.8232, 0.0787]], "relaxed_in": "r²SCAN+rVV10", "starting_structure": "a guess, made by putting other elements into another crystal's structure, and relaxing or resizing it with learned potentials"}, "values": {"mean_charges_e": {"Y": 1.86, "Ir": -3.15, "Cl": -0.8}, "charges_of_unlike_sites_e": {"Cl1": -0.81, "Cl2": -0.8, "Cl3": -0.81, "Cl4": -0.77, "Cl5": -0.84}, "mean_basin_volumes_Å3": {"Y": 15.6, "Ir": 36.8, "Cl": 32.9}}, "ground_state": {"method": "r²SCAN+rVV10", "program": "our DFT code", "energy_above_hull_meV_per_atom": 0, "magnetic_order": "ferromagnetic"}, "notes_on_the_results": {"notes": ["The remaining notes are on the crystal's structure and ground state.", "The ground state's Fermi level lies about 0.2 eV below a gap of about 0.8 eV, with 1 hole between them for every 17 atoms.", "Spin–orbit coupling takes the ground state's density of states at the Fermi level from 0.09 to 0.12 per eV per atom."]}, "run_times": {"this_property": ["Our DFT code, r²SCAN+rVV10 single point with Bader charges (17 atoms, 210 k-points, spin-polarised): 2.2 min on 16 vCPUs (AMD EPYC)."]}}